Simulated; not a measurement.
{"material": "Cmc2₁ WP₂(111) on P3₁21 Te(10-10)", "family": "metals on semiconductors and insulators", "design": {"substrate": "Te", "film": "WP2", "fit": 1}, "method": "One abrupt interface between two stoichiometric slabs in vacuum, at 0 K, with the film strained to the substrate. Indices are on the axes of each space group's standard setting. Each crystal was relaxed beforehand in r²SCAN+rVV10 in VASP. The learned potential PET-MAD ranked its faces and endings, and with D3 chose the arrangement, and but for magnetic metals and some other magnets set the film's thinning and inner displacements and each slab's far face, which DFT holds as they are. r²SCAN+rVV10 in our DFT code (PAW, 480 eV, dipole correction) relaxed up to 6 Å on each side of the interface, and the same atoms of each slab alone, for up to three pairs of endings. The values are those of the pair with the highest work of separation less the cost of its two cuts, which is the potential's less what the bare slabs gain in DFT. Band edges are those of the unstrained bulk crystals in HSE06, plus any spin–orbit shift from r²SCAN in VASP, lined up by the atoms' potentials in each slab's middle, and followed to the interface along any field there.", "check_against_measurements": {"summary": "The barriers were compared with published measurements on 249 pairs, whatever face was measured and with a pair's two barriers related by its measured gap, and were 0.45 eV off for electrons and 0.53 for holes (root mean square), with the largest misses on wide gaps. Their differences between two substrates under one metal beat predicting none, though for electrons only narrowly without the gaps of over 5 eV, but those between two metals on one substrate didn't: they were 0.44 eV off against 0.38, though 70% of those measured at 0.2 eV or more had the right sign. The works were compared with those of 62 pairs, mostly from liquid drops on ceramics or glass and then raised by 28% (the median by which the solid metals' calculated surface energies exceed their liquids' measured surface tensions), and were 0.76 J/m² too high on average, most of all on nitrides, SiC and diamond, and their differences were worse than predicting none (1.04 against 0.54 J/m²). The dipole is unchecked. Where two metals' barriers were calculated to differ by 0.65 eV or more, the measured difference was typically a third of that, so a ranking of metals is the calculation's, and may not hold in real contacts. The 25 electron barriers that were calculated at 0.6 eV or less, with 1.5 eV or more for holes, were 0.5 eV too low on average. About a fifth of the library was added after this comparison: most of its magnets, ordered alloys and semimetals, every crystal of over 24 atoms, and those with Pr, Nd or a noble gas. Eleven electron barriers with those metals, seven of them Cr's, were then 0.77 eV off, or 0.43 without Cr on BN, which was 2.2 eV too low. Three more were stopped unfinished.", "properties": {"electron barrier": {"bar": "missed, with an error in a change of substrate of 0.63 eV, against a bar of 0.40 and 1.31 for predicting no change", "least_change_taken_as_resolved": "0.65 eV"}, "hole barrier": {"bar": "missed, with an error in a change of substrate of 0.80 eV, against a bar of 0.40 and 1.71 for predicting no change", "least_change_taken_as_resolved": "0.8 eV"}}, "failed": {"a barrier's change between two metals on one substrate": "an error of 0.44 eV, against a bar of 0.40 and 0.38 for predicting no change", "work of separation": "an error in a change of 1.04 J/m², against a bar of 0.45 and 0.54 for predicting no change"}}, "known_limit": "Against measurements of liquid metals on crystals with a gap, this method's works of separation did worse than predicting no change. They are those of ideal, clean faces, and can be many times the measured ones, above all on diamond, SiC and nitrides.", "warnings": ["Nothing tests how far the two crystals would react in time, or whether this interface could be grown. Other faces, endings or oxygen contents can give very different values."], "caution": "Some of these results are doubtful; see the notes after them.", "substrate": {"formula": "Te", "space_group": "P3_121", "lattice_lengths_A": [4.467, 4.467, 5.95], "face": "(10-10)", "cells_in_the_ending": 1, "outer_planes_before_relaxing": "Te, Te at 1.0 Å, Te at 2.1 Å", "hse06_gap_eV": 0.41, "r2scan_rvv10_gap_without_spin_orbit_coupling_eV": 0.34, "spin_orbit_coupling_included": true, "bare_ionisation_energy_eV": 4.71, "bare_electron_affinity_eV": 4.3}, "film": {"formula": "WP2", "space_group": "Cmc2_1", "lattice_lengths_A": [3.172, 11.144, 4.972], "face": "(111)", "cells_in_the_ending": 1, "outer_planes_before_relaxing": "P, W at 0.4 Å, WP₂ at 1.1 Å, P at 1.4 Å", "on_the_relaxed_bare_face": "each element's outermost atom lies at a depth of 0.0 Å for P and 0.6 Å for W", "note": "The lattice lengths are the unstrained crystal's, and the bare levels the strained film's.", "bare_work_function_eV": 4.69}, "fit": "3 cells of WP₂(111) on 4 of Te(10-10), with [3-1-2] along [1-210], in 106.3 Å² and 162 atoms; the film is strained by +4.2% and +0.6% in the plane and −1.2% along its normal", "values": {"electron_barrier_eV": 0.42, "hole_barrier_eV": -0.0, "work_of_separation_J_per_m2": 1.16, "shortest_distance_across_A": 2.66, "interface_dipole_eV": -0.03}, "standard_errors": {}, "definitions": {"electron_barrier_eV": "The substrate's conduction edge less the Fermi level.", "hole_barrier_eV": "The Fermi level less the substrate's valence edge.", "work_of_separation_J_per_m2": "The energy to part the interface into two relaxed slabs, with the film still strained.", "shortest_distance_across_A": "The shortest distance between an atom of the substrate and one of the film.", "interface_dipole_eV": "How far joining raises the film's levels against the substrate's, from where a common vacuum level puts them."}, "search": ["the learned potential PET-MAD, with D3's dispersion, relaxed 32 placings, and has a work of separation of 1.29 J/m² for this one", "Te ends, before relaxing and in one cell of its face, in Te, Te at 1.0 Å, Te at 2.1 Å", "WP₂ ends, before relaxing and in one cell of its face, in P, W at 0.4 Å, WP₂ at 1.1 Å, P at 1.4 Å"], "other_endings": [], "bonding": "shortest distance across 2.66 Å (P–Te, the film's atom first); contacts within 1.17 times their covalent radii and 0.7 Å of both atoms' shortest: P–Te 2.8 per nm² at 2.66–2.84 Å, W–Te 7.5 per nm² at 2.72–2.89 Å", "structure": {"cell_A": [[-8.933, 0.0, 0.0], [-4.467, -11.901, 0.0], [0.0, 0.0, 48.0]], "symbols": "Te Te Te Te Te Te Te Te Te Te Te Te Te Te Te Te Te Te Te Te Te Te Te Te Te Te Te Te Te Te Te Te Te Te Te Te Te Te Te Te Te Te Te Te Te Te Te Te Te Te Te Te Te Te Te Te Te Te Te Te Te Te Te Te Te Te Te Te Te Te Te Te P W P P W P P W P P W P P W P P W P P W P P W P P W P P W P P W P P W P P W P P W P P W P P W P P W P P W P P W P P W P P W P P W P P W P P W P P W P P W P P W P P W P P W P P W P", "substrate_atoms": 72, "positions_from_the_learned_potential_A": [[-6.18, -6.06, 6.66], [-7.86, -4.05, 7.57], [-6.12, -2.07, 8.68], [-8.36, -5.96, 10.58], [-5.65, -3.97, 11.59], [-8.34, -1.98, 12.62], [-6.11, -5.95, 14.43], [-7.88, -3.97, 15.46], [-6.11, -1.98, 16.48], [-8.34, -5.95, 18.3], [-5.65, -3.97, 19.33], [-8.34, -1.98, 20.35], [-6.11, -5.95, 22.17], [-7.88, -3.97, 23.19], [-6.12, -1.99, 24.21], [-10.33, -4.8, 26.05], [-8.39, -2.67, 27.99], [-2.12, -0.64, 27.99], [-10.65, -6.06, 6.66], [-3.4, -4.05, 7.57], [-1.65, -2.07, 8.68], [-3.89, -5.96, 10.58], [-10.12, -3.97, 11.59], [-3.87, -1.98, 12.62], [-10.57, -5.95, 14.43], [-3.42, -3.97, 15.46], [-1.64, -1.98, 16.48], [-3.87, -5.95, 18.3], [-10.12, -3.97, 19.33], [-3.87, -1.98, 20.35], [-10.57, -5.95, 22.17], [-3.42, -3.97, 23.19], [-1.67, -1.88, 24.23], [-6.53, -5.02, 25.93], [-3.51, -3.51, 27.39], [-5.88, -1.19, 28.22], [-1.72, -0.11, 6.66], [-7.86, -10.0, 7.57], [-6.12, -8.02, 8.68], [-3.89, -0.01, 10.58], [-5.65, -9.92, 11.59], [-8.34, -7.93, 12.62], [-1.64, 0.0, 14.43], [-7.88, -9.92, 15.46], [-6.11, -7.93, 16.48], [-3.87, 0.0, 18.3], [-5.65, -9.92, 19.33], [-8.34, -7.93, 20.35], [-1.64, 0.0, 22.17], [-7.88, -9.92, 23.19], [-6.32, -7.83, 24.28], [-8.79, -10.26, 27.83], [-5.86, -8.98, 28.16], [-9.01, -5.59, 28.44], [-6.18, -0.11, 6.66], [-12.33, -10.0, 7.57], [-10.58, -8.02, 8.68], [-8.36, -0.01, 10.58], [-10.12, -9.92, 11.59], [-3.87, -7.93, 12.62], [-6.11, 0.0, 14.43], [-12.35, -9.92, 15.46], [-10.57, -7.93, 16.48], [-8.34, 0.0, 18.3], [-10.12, -9.92, 19.33], [-3.87, -7.93, 20.35], [-6.11, 0.0, 22.17], [-12.35, -9.92, 23.19], [-10.75, -7.87, 24.25], [-4.81, -11.29, 26.26], [-10.72, -8.29, 27.97], [-4.72, -6.09, 27.82], [-5.28, -6.07, 41.34], [-7.64, -6.61, 41.03], [-6.88, -0.92, 41.14], [-5.37, -3.86, 41.11], [-7.7, -3.12, 40.38], [-9.34, -4.97, 40.25], [-6.93, -6.72, 38.85], [-4.93, -3.16, 38.7], [-3.98, -5.59, 38.66], [-6.99, -4.55, 38.45], [-9.33, -3.85, 37.89], [-6.59, -1.68, 37.53], [-4.12, -3.34, 36.35], [-6.57, -3.79, 36.13], [-5.65, -6.22, 36.1], [-8.66, -5.17, 35.9], [-2.09, -4.48, 35.33], [-8.27, -2.31, 34.96], [-5.82, -4.0, 33.79], [-8.27, -4.41, 33.57], [-7.34, -6.86, 33.58], [-5.87, -1.85, 33.33], [-3.74, -5.09, 32.78], [-5.47, -6.93, 32.48], [-7.48, -4.6, 31.19], [-5.5, -1.09, 31.05], [-4.52, -3.52, 30.82], [-7.55, -2.43, 30.85], [-5.42, -5.74, 30.44], [-2.52, -3.52, 29.87], [-0.81, -2.1, 41.34], [-3.17, -2.65, 41.03], [-6.88, -8.85, 41.14], [-5.37, -11.79, 41.11], [-7.7, -11.06, 40.38], [-4.87, -1.01, 40.25], [-2.46, -2.75, 38.85], [-4.93, -11.09, 38.7], [-8.44, -1.62, 38.66], [-2.52, -0.58, 38.45], [-9.33, -11.78, 37.89], [-6.59, -9.61, 37.53], [-13.06, -11.28, 36.35], [-6.57, -11.72, 36.13], [-1.18, -2.25, 36.1], [-4.19, -1.2, 35.9], [-6.55, -0.51, 35.33], [-8.26, -10.25, 34.98], [-1.36, -0.03, 33.78], [-3.8, -0.45, 33.56], [-2.88, -2.89, 33.54], [-5.86, -9.79, 33.32], [-8.23, -1.11, 32.79], [-9.95, -2.94, 32.41], [-3.05, -0.64, 31.15], [-5.49, -9.04, 31.02], [-4.51, -11.46, 30.8], [-7.55, -10.36, 30.84], [-0.93, -1.78, 30.26], [-11.45, -11.45, 29.86], [-9.75, -10.04, 41.34], [-12.1, -10.58, 41.03], [-2.41, -4.88, 41.14], [-9.83, -7.83, 41.11], [-3.24, -7.09, 40.38], [-4.87, -8.94, 40.25], [-11.39, -10.68, 38.85], [-9.4, -7.12, 38.7], [-8.44, -9.55, 38.66], [-11.45, -8.52, 38.45], [-4.87, -7.82, 37.89], [-2.12, -5.65, 37.53], [-8.59, -7.31, 36.35], [-11.04, -7.76, 36.13], [-10.12, -10.19, 36.1], [-4.19, -9.14, 35.9], [-6.55, -8.45, 35.33], [-3.8, -6.28, 34.97], [-10.29, -7.97, 33.78], [-3.79, -8.39, 33.56], [-11.81, -10.82, 33.55], [-10.33, -5.82, 33.32], [-8.22, -9.07, 32.81], [-9.95, -10.87, 32.45], [-11.98, -8.56, 31.14], [-9.96, -5.08, 31.0], [-8.96, -7.52, 30.93], [-3.08, -6.38, 30.74], [-9.85, -9.7, 30.28], [-7.0, -7.45, 29.9]], "relaxed_positions_A": [[-6.18, -6.06, 6.66], [-7.86, -4.05, 7.57], [-6.12, -2.07, 8.68], [-8.36, -5.96, 10.58], [-5.65, -3.97, 11.59], [-8.34, -1.98, 12.62], [-6.11, -5.95, 14.43], [-7.88, -3.97, 15.46], [-6.11, -1.98, 16.48], [-8.34, -5.95, 18.3], [-5.65, -3.97, 19.33], [-8.34, -1.98, 20.35], [-6.11, -5.95, 22.17], [-7.88, -3.97, 23.19], [-6.17, -1.95, 24.22], [-10.28, -4.79, 26.1], [-8.44, -2.62, 28.01], [-2.06, -0.64, 27.97], [-10.65, -6.06, 6.66], [-3.4, -4.05, 7.57], [-1.65, -2.07, 8.68], [-3.89, -5.96, 10.58], [-10.12, -3.97, 11.59], [-3.87, -1.98, 12.62], [-10.57, -5.95, 14.43], [-3.42, -3.97, 15.46], [-1.64, -1.98, 16.48], [-3.87, -5.95, 18.3], [-10.12, -3.97, 19.33], [-3.87, -1.98, 20.35], [-10.57, -5.95, 22.17], [-3.42, -3.97, 23.19], [-1.69, -1.94, 24.17], [-6.59, -4.94, 25.93], [-3.55, -3.45, 27.33], [-5.72, -1.44, 28.28], [-1.72, -0.11, 6.66], [-7.86, -10.0, 7.57], [-6.12, -8.02, 8.68], [-3.89, -0.01, 10.58], [-5.65, -9.92, 11.59], [-8.34, -7.93, 12.62], [-1.64, 0.0, 14.43], [-7.88, -9.92, 15.46], [-6.11, -7.93, 16.48], [-3.87, 0.0, 18.3], [-5.65, -9.92, 19.33], [-8.34, -7.93, 20.35], [-1.64, 0.0, 22.17], [-7.88, -9.92, 23.19], [-6.26, -7.88, 24.23], [-8.78, -10.29, 27.85], [-5.85, -8.93, 28.19], [-9.0, -5.63, 28.46], [-6.18, -0.11, 6.66], [-12.33, -10.0, 7.57], [-10.58, -8.02, 8.68], [-8.36, -0.01, 10.58], [-10.12, -9.92, 11.59], [-3.87, -7.93, 12.62], [-6.11, 0.0, 14.43], [-12.35, -9.92, 15.46], [-10.57, -7.93, 16.48], [-8.34, 0.0, 18.3], [-10.12, -9.92, 19.33], [-3.87, -7.93, 20.35], [-6.11, 0.0, 22.17], [-12.35, -9.92, 23.19], [-10.72, -7.88, 24.22], [-4.62, -11.03, 26.62], [-10.72, -8.22, 28.02], [-4.75, -6.04, 27.82], [-5.26, -6.05, 41.4], [-7.62, -6.59, 41.09], [-6.86, -0.9, 41.2], [-5.35, -3.84, 41.17], [-7.69, -3.1, 40.44], [-9.32, -4.96, 40.31], [-6.91, -6.7, 38.91], [-4.91, -3.14, 38.76], [-3.96, -5.57, 38.72], [-6.97, -4.53, 38.51], [-9.31, -3.83, 37.95], [-6.57, -1.66, 37.59], [-4.11, -3.33, 36.41], [-6.55, -3.77, 36.19], [-5.63, -6.2, 36.16], [-8.64, -5.15, 35.96], [-2.07, -4.46, 35.38], [-8.26, -2.3, 35.02], [-5.81, -3.99, 33.82], [-8.27, -4.4, 33.6], [-7.34, -6.85, 33.6], [-5.89, -1.83, 33.38], [-3.75, -5.1, 32.81], [-5.47, -6.96, 32.51], [-7.5, -4.61, 31.2], [-5.52, -1.09, 31.08], [-4.56, -3.55, 30.87], [-7.56, -2.44, 30.88], [-5.48, -5.79, 30.43], [-2.57, -3.51, 29.88], [-0.79, -2.08, 41.4], [-3.15, -2.63, 41.09], [-6.86, -8.83, 41.2], [-5.35, -11.78, 41.17], [-7.69, -11.04, 40.44], [-4.85, -0.99, 40.31], [-2.44, -2.73, 38.91], [-4.91, -11.07, 38.76], [-8.43, -1.6, 38.72], [-2.5, -0.56, 38.51], [-9.31, -11.76, 37.95], [-6.57, -9.59, 37.59], [-13.04, -11.26, 36.41], [-6.55, -11.7, 36.19], [-1.17, -2.23, 36.16], [-4.17, -1.19, 35.96], [-6.54, -0.49, 35.38], [-8.25, -10.24, 35.03], [-1.35, -0.03, 33.82], [-3.8, -0.45, 33.61], [-2.88, -2.88, 33.57], [-5.87, -9.78, 33.38], [-8.24, -1.13, 32.82], [-9.96, -2.96, 32.44], [-3.06, -0.65, 31.17], [-5.55, -9.03, 31.07], [-4.55, -11.45, 30.85], [-7.58, -10.38, 30.86], [-0.94, -1.81, 30.3], [-11.5, -11.43, 29.92], [-9.73, -10.02, 41.4], [-12.08, -10.56, 41.09], [-2.39, -4.86, 41.2], [-9.82, -7.81, 41.17], [-3.22, -7.07, 40.44], [-4.85, -8.92, 40.31], [-11.38, -10.66, 38.91], [-9.38, -7.1, 38.76], [-8.43, -9.53, 38.72], [-11.44, -8.5, 38.51], [-4.85, -7.8, 37.95], [-2.1, -5.63, 37.59], [-8.57, -7.29, 36.41], [-11.02, -7.74, 36.19], [-10.1, -10.17, 36.16], [-4.17, -9.12, 35.96], [-6.54, -8.43, 35.38], [-3.78, -6.27, 35.02], [-10.29, -7.96, 33.83], [-3.79, -8.39, 33.61], [-11.81, -10.81, 33.58], [-10.35, -5.8, 33.37], [-8.23, -9.08, 32.84], [-9.96, -10.91, 32.48], [-12.0, -8.56, 31.17], [-10.0, -5.08, 31.03], [-9.07, -7.52, 31.02], [-3.12, -6.39, 30.77], [-9.9, -9.72, 30.29], [-7.12, -7.47, 30.01]], "largest_force_eV_per_A": 0.077}, "notes_on_the_results": {"warnings": ["A negative barrier's size isn't reliable, since the edges were corrected after the charge had settled, and the k-mesh misses the band's extremum. It means that there is little or no barrier, and that the other is about the gap.", "The joined cell has rearranged, moving an atom of Te in Te by 3.2 Å, and another search could end elsewhere."]}, "run_times": ["structure search with the learned potential PET-MAD and D3 (162 atoms): 426 s on 16 vCPUs (AMD EPYC).", "r²SCAN+rVV10 potentials and edges of a bulk crystal in our DFT code (3 atoms): 4 s on 16 vCPUs (AMD EPYC).", "HSE06 band edges of a bulk crystal in our DFT code (3 atoms): 7 s on 16 vCPUs (AMD EPYC).", "r²SCAN+rVV10 relaxation of a slab in our DFT code, 3 runs (72 to 162 atoms): 94 to 734 s each on 16 vCPUs (AMD EPYC, Intel Xeon).", "r²SCAN+rVV10 single point of a slab in our DFT code (162 atoms): 215 s on 60 vCPUs (AMD EPYC).", "r²SCAN+rVV10 single point of a slab in our DFT code, 2 runs (72 to 90 atoms): 107 to 109 s each on 16 vCPUs (AMD EPYC, Intel Xeon)."]}